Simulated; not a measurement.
{"capacitor": "A film of wurtzite Al₀.₆₇Sc₀.₃₃N (0001), 8 cation planes thick, at the polar bulk's lattice, between Pt(111) electrodes, polarised upwards, with one added N atom in the layer of cation plane 5", "model": "It's a periodic stack at 0 K, which starts as one domain with abrupt, coherent interfaces, though the search may move their outermost anions. One slab of the electrode joins the film's top to the next image's bottom, which shorts the capacitor. The cell's area is 55.3 Å², each plane has 6 of the film's cations, and the electrodes are strained onto it. The alloy is one ordered arrangement, with the same composition in every layer, and its rarer cations in zigzag chains of neighbours across the film, so its gap can differ from a random alloy's. Unless a change is named, the film starts stoichiometric, in whole bilayers. Polarisation is counted from the flat, layered form's, so it points to the metal-polar face.", "method": "Plane-wave PAW DFT in VASP 6.6.1 at 520 eV, with 3 irreducible k-points, Gaussian smearing of 0.15 eV and no spin. For each face the learned potential PET-MAD proposed structures, from a basin-hopping search of the registry and the outermost atoms' places, at one orientation of the electrode. Where it found several low ones, they were ranked by three DFT steps each, in a film of 6 cation planes whose middle was held as in the bulk. The whole stack's atoms and its third cell vector were then relaxed in r²SCAN+rVV10, with PET-MAD proposing the steps. Every other method is a single point on that structure. In that relaxed stack PET-MAD tried 24 places for the atom. Its lowest was relaxed in r²SCAN+rVV10, as a neutral cell. The defect repeats every 55 Å² (1.8×10¹⁴ cm⁻²), with its nearest image 5.6 Å away. A defect can trade electrons with the electrodes, and a charged one is then a sheet of charge, which can cost more than a dilute one would. The N comes from N₂ at 0 K, with no zero-point energy or correction of the molecule's binding. Where atoms took each other's sites, the defect is given where it ended. The bands' shifts are those of the electrostatic potential at the cations. A barrier is the distance from the Fermi level to the film's band edge, extrapolated to its outermost cations along the straight line of the electrostatic potential at its middle's atoms, whose slope is the field. In a polar (001) fluorite that line is fitted with a tail from each face, which falls to 31% a plane, so its field is the one that the middle would have without the faces' distortions. r²SCAN+rVV10's edges are those of a crystal that repeats the film's middle, on a Γ-centred mesh and without spin–orbit coupling. A layer's offset is null where it lacks a fifth or more of the bulk's anions.", "known_errors": "These energies have no measured values to be checked against. Faces of nearly the same energy can have very different barriers, and the search can miss a lower one. Between HfO₂, Hf₀.₅Zr₀.₅O₂ and ZrO₂ on one electrode, beyond the usual shift between those films, 30% of the barriers differed by over 0.25 eV (14% of their mean), and the worst by 2.5 eV, which can reverse the change on switching. So such a difference may come from the face that was found, and not from the film or electrode.", "numerical_checks": "The relaxation took 6 DFT points, and left a largest force of 0.022 eV/Å. A single point with spin ended with moments of up to 0.19 µB, on Pt, and an energy 0.079 eV a cell lower.", "the_film's_bulk": {"lattice": "stress-free", "atoms_in_its_cell": 12, "that_cell's_r²SCAN+rVV10_edges_A": [5.636, 5.657, 4.96], "angles_deg": [90.0, 90.0, 119.9], "gaps_eV": {"r²SCAN+rVV10": 3.28, "PBEsol": 2.8, "LDA": 2.75, "RPBE": 2.94, "TASK": 3.93, "HSE06": 4.2}, "the_polar_phase's_r²SCAN+rVV10_polarisation_across_the_film_uC_per_cm2": 106.3, "its_PBEsol_optical_permittivity": 5.7}, "the_electrodes": {"crystal": "fcc Pt", "face": "Pt(111)", "r²SCAN+rVV10_bulk_a_b_c_A": [3.935, 3.935, 3.935], "principal_strains_to_fit_the_film_percent": [1.8, 1.3], "atomic_planes": 5, "atoms_in_its_first_plane": {"Pt": 8}}, "energy_to_make_it_eV": {"r²SCAN+rVV10": 3.17, "PBEsol": 2.94, "LDA": 2.51, "RPBE": 3.75, "the_methods_agree_in_sign": "yes", "PBEsol_on_a_finer_k-mesh": 2.94, "r²SCAN+rVV10_with_spin": 3.11}, "without_the_defect": {"outcome": "It stays polar, with 102% of the bulk's polarisation across its middle.", "r²SCAN+rVV10_barriers_at_the_bottom_and_top_eV": {"for_electrons": [1.89, 2.22], "for_holes": [1.45, 1.12]}, "r²SCAN+rVV10_upward_field_MV_per_cm": 1.9}, "r²SCAN+rVV10_surroundings": {"the_moved_or_added_atom": {"height_above_the_bottom_cation_plane_A": 9.56, "its_nearest_atoms_A": "N 1.42; Al 1.86; Al 2.04; Sc 2.16; Sc 2.38; N 2.60; N 2.74; Sc 2.83", "Bader_charge_e": -1.32}, "electrons_that_the_electrode's_own_atoms_gain_at_the_bottom_and_top_by_Bader": [-0.06, -0.11], "cation_planes_from_the_bottom": {"height_A": [0.0, 2.52, 5.02, 7.53, 10.03, 12.48, 14.95, 17.49], "cations'_offset_above_their_layer's_anions_A": [0.46, 0.54, 0.54, 0.55, 0.52, 0.47, 0.49, 0.54], "that_offset_in_the_bulk_A": [0.5, 0.5, 0.5, 0.5, 0.5, 0.5, 0.5, 0.5], "states_at_the_Fermi_level_per_eV_and_cation": [0.022, 0.0027, 0.0029, 0.013, 0.069, 0.0094, 0.011, 0.017], "cations'_mean_Bader_charge_e": [2.23, 2.23, 2.23, 2.23, 2.23, 2.23, 2.23, 2.19], "that_offset_without_the_defect_A": [0.44, 0.52, 0.52, 0.51, 0.51, 0.51, 0.51, 0.56], "the_defect's_shift_of_the_bands_against_the_Fermi_level_eV": [0.1, 0.23, 0.35, 0.37, 0.4, 0.2, 0.15, 0.07]}}, "r²SCAN+rVV10_structure": {"formula": "Sc16N49Al32Pt40", "cell_A": [[5.636, 0.0, 0.0], [0.0, 9.81, 0.0], [1.598, -0.801, 31.51]], "only_these_atoms_are_printed": "those within 4.5 Å of the defect", "atoms_x_y_z_A": "N 2.97 8.05 6.92; N 2.92 1.78 6.94; N 5.50 0.04 7.15; Al 1.95 6.60 7.51; Al 1.91 3.26 7.52; Al 4.71 1.74 7.53; Al 4.75 8.14 7.53; Sc 1.99 0.01 7.61; N 4.62 2.02 9.38; N 1.84 3.24 9.39; N 4.80 7.93 9.39; N 1.93 6.66 9.40; N 2.91 9.69 9.56; N 1.60 0.39 9.82; Sc 5.24 0.09 9.97; Al 0.10 3.30 10.05; Al 2.89 1.86 10.05; Al 3.10 7.91 10.06; Al 0.18 6.59 10.07; N 2.98 8.00 11.91; N 2.98 1.86 11.92; N 5.46 0.03 12.20; Sc 1.96 0.04 12.22; Al 4.73 1.74 12.56; Al 4.74 8.14 12.56; Al 1.94 6.60 12.57"}, "run_times": ["r²SCAN+rVV10 relaxation of the film's bulk crystal in VASP (12 atoms): 1,844 s on 32 vCPUs (AMD EPYC).", "r²SCAN+rVV10, PBEsol, LDA, RPBE, TASK band edges of the film's bulk crystal in VASP (12 atoms): 82 s on 32 vCPUs (Intel Xeon).", "HSE06 band edges of the film's bulk crystal in VASP (12 atoms): 927 s on 32 vCPUs (AMD EPYC).", "r²SCAN+rVV10 Berry phases and PBEsol optical permittivity of the film's bulk crystal in VASP (12 atoms): 672 s on 32 vCPUs (AMD EPYC).", "r²SCAN+rVV10 relaxation of an electrode's bulk crystal in VASP (4 atoms): 309 s on 16 vCPUs (AMD EPYC).", "r²SCAN+rVV10 relaxation and single points of a molecule in VASP (2 atoms): 178 s on 16 vCPUs (AMD EPYC).", "search for an interface's structure with the learned potential PET-MAD, 2 runs (88 atoms): 387 to 503 s each on 32 vCPUs (AMD EPYC, Intel Xeon).", "first relaxation of a capacitor with the learned potential PET-MAD, 7 runs (112 to 136 atoms): 14 to 24 s each on 8 vCPUs (AMD EPYC).", "r²SCAN+rVV10 relaxation of a capacitor in VASP, with steps from PET-MAD, 9 runs (112 to 137 atoms): 1,285 to 2,567 s each on 32 vCPUs (AMD EPYC, Intel Xeon).", "search for a defect's site with the learned potential PET-MAD (136 atoms): 104 s on 32 vCPUs (Intel Xeon).", "r²SCAN+rVV10 single point of a capacitor in VASP, with Bader charges by critic2, 2 runs (136 to 137 atoms): 1,056 to 1,437 s each on 32 vCPUs (AMD EPYC).", "PBEsol, LDA, RPBE single points of a capacitor in VASP, 2 runs (136 to 137 atoms): 996 to 1,379 s each on 32 vCPUs (AMD EPYC, Intel Xeon).", "PBEsol single point of a capacitor in VASP, 2 runs (136 to 137 atoms): 1,068 to 1,121 s each on 32 vCPUs (AMD EPYC, Intel Xeon).", "r²SCAN+rVV10 single point of a capacitor with spin in VASP, 2 runs (136 to 137 atoms): 1,769 to 4,445 s each on 32 vCPUs (Intel Xeon).", "TASK single point of a capacitor in VASP (136 atoms): 928 s on 32 vCPUs (Intel Xeon).", "r²SCAN+rVV10 band edges and Berry phase of a crystal that repeats the film's middle in VASP (12 atoms): 83 s on 32 vCPUs (AMD EPYC)."]}